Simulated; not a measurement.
{"formula": "FrPd2Cl8", "space_group": "P2/m", "property": "plasma frequency and Fermi velocity", "method": {"name": "r²SCAN+rVV10", "program": "The DFT code and BoltzTraP2 26.3.1", "known_error": "In our tests on 28 metals, its plasma frequencies missed the measured ones by 13% in the median and were mostly too high, most of all in the magnets Fe and FeSn, at 1.7 and 2.6 times the measured."}, "notes": ["BoltzTraP2 interpolated the bands from 503 irreducible k-points. The sums over the Fermi surface are at 300 K, without spin–orbit coupling. The plasma frequency is Drude's, unscreened. All electrons are taken to have one mean free path λ, which isn't calculated. Correlations that make electrons heavier are left out.", "The remaining notes are on the crystal's structure and ground state.", "Nearly all the compounds of Fr from which the hull is built are copies of like elements' compounds, so a missing competing phase is likelier than usual."], "caution": "Some of these results are doubtful; see the notes after them.", "structure": {"cell": {"a": 6.4, "b": 4.863, "c": 10.182, "beta": 93.72}, "sites": [["Fr", "1a", 0, 0, 0], ["Pd", "2n", 0.4473, 0.5, 0.6639], ["Cl", "2m", 0.468, 0, 0.6878], ["Cl", "2n", 0.1409, 0.5, 0.7682], ["Cl", "2n", 0.2536, 0.5, 0.4603], ["Cl", "2n", 0.3575, 0.5, 0.138]], "relaxed_in": "r²SCAN+rVV10", "starting_structure": "a guess, made by putting other elements into another crystal's structure, with its cell estimated from like compounds, by learned potentials and a fit to DFT's volumes"}, "values": {"plasma_frequency_eV": 2.57, "rms_fermi_velocity_1e5_m_per_s": 8.49, "resistivity_times_mean_free_path_1e-16_ohm_m2": 62.9, "lowest_plasma_frequency_eV": 0.1, "highest_plasma_frequency_eV": 4.45, "resistivity_times_mean_free_path_along_best_axis_1e-16_ohm_m2": 21.0, "resistivity_times_mean_free_path_along_worst_axis_1e-16_ohm_m2": null}, "ground_state": {"method": "r²SCAN+rVV10", "program": "dft", "energy_above_hull_meV_per_atom": 75, "magnetic_order": "none"}, "notes_on_the_results": {"notes": ["The plasma frequency is 4.45 eV along b, 0.14 at 10° from the normal to the bc plane and 0.10 at 10° from c, with a root mean square of 2.57. On their own k-mesh, these sums have 0.10 states per eV and atom at the Fermi level.", "The resistivity times λ is 21.0 × 10⁻¹⁶ Ω m² along b, 21000 at 9° from the normal to the bc plane and 41000 at 9° from c, with a harmonic mean of 62.9. A product of over 999 isn't given as a value, since it is only rough, and the k-mesh's noise can make it far too low.", "A plasma frequency under 0.2 eV may be mostly the k-mesh's noise.", "Its free electrons move almost only along one direction. Such a metal often opens a gap by a Peierls distortion, which needs a larger cell or less symmetry than the relaxation allows.", "The remaining notes are on the crystal's structure and ground state.", "In our runs, under 1% of the halogen-rich crystals that began from a measured structure were metals without moments. So the real crystal may distort, split its valences or take moments, and have a gap, though HSE06 seldom opened one in such a metal's own structure."]}, "run_times": {"this_property": ["r²SCAN+rVV10 single point with band energies, 5 runs (11 atoms, 144 k-points): from 35 s (bands at 76 k-points) to 70 s (bands at 503 k-points) on 16 vCPUs (Intel Xeon), summing to 4.1 min.", "BoltzTraP2, band interpolation and Boltzmann transport, 3 runs (11 atoms, 5 bands): from 2 s (76 irreducible k-points) to 6 s (503 irreducible k-points) on 4 vCPUs (AMD EPYC), summing to 10 s.", "Together these used 67 vCPU-minutes."]}}